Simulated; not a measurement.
{"subject": "Diffusion of S along the coincidence interface of Cu(111) with N-terminated TiN(111)", "series": ["Solutes and the host's own atoms diffusing along the coincidence interface of Cu(111) with N-terminated TiN(111), in which the moving element changes", "Diffusion of S along interfaces of Cu (fcc), in which the liner or cap changes"], "method": "Plane-wave PAW r²SCAN, at a cutoff of 510 eV, with no spin–orbit coupling, zero-point energy, tunnelling or entropy. The periodic cell has 147 sites and one defect, 8.8 Å from its images. Its size is fixed, as are the atoms at its second interface, 14.0 Å away through the Cu and 8.9 Å on the other side. The perfect crystal's cell has 108 sites, and meshes that are about as dense. A learned potential proposed the defect's forms and the hops between them, some of several atoms at once, from 4.5 Å into the Cu, where heights are negative, to 1.0 Å beyond the interface. The guest wasn't tried on the sites of the TiN or inside that, where it may lie lower. An optimiser of ours then relaxed on r²SCAN's forces the forms that might be lowest, and the forms and saddles of the lowest routes, aiming at 0.03 eV/Å, on 6 k-points and with a Gaussian smearing of 0.25 eV. Those runs had no spin. Hops in which atoms pass from site to site in a ring round the cell were left out. Each relaxed hop was traced from end to end, in steps that move no atom by more than about 1 Å, so a short one may have no points but its ends and its top. No frequencies were calculated. Each energy is a single point on 36 k-points, with a search for lower electronic states, extrapolated from a smearing of 0.15 eV. There the program solves a few k-points and interpolates to the rest, and the search's trials take a coarser mesh. The other methods are such single points on r²SCAN's deciding structures, on 36 k-points, scaled to their own volume of Cu: PBEsol (480 eV, lengths × 0.9964) and RPBE (480 eV, lengths × 1.0269). Lengths, charges and moments are r²SCAN's. A route is a chain of hops that carries S on without end, at least partly along the named direction, and its migration barrier is its highest point over that defect's lowest form. A guest and its vacancy or extra atom travel together, within about half the cell's width, so routes on which they part are left out. Each activation energy counts from the lowest state in its own cell, so where the interface binds the mover it can have a higher one than the crystal and still carry more. An activation energy adds the cost of forming that defect from the lowest state of S in the same cell, with the host's atoms taken from or given to the perfect crystal.", "known_errors": "In random cases without a gap, a second search, twice as hard and on another potential, changed the easiest direction's value by 0.03 eV on average (2% of the mean value), and by over 0.1 eV in 4 of 32, and the other direction's by 0.02 eV on average (1% of the mean value), and by over 0.1 eV in 3 of 32. In tests, mostly of metals' grain boundaries, a new search in a cell of about twice the area changed the easiest direction's value by 0.15 eV on average (8% of the mean value), and by over 0.1 eV in 7 of 12, and the other direction's by 0.13 eV on average (6% of the mean value), and by over 0.1 eV in 3 of 11. One ordered boundary or interface at 0 K isn't a real one, which is more disordered and has many routes.", "lab_check": "This sort missed its lab check, of activation energies along wires' interfaces. Differences between liners or caps were off by 0.39 eV, or 128% of their measured size. Real liners and caps are often amorphous, and ours are crystals.", "clean_interface": {"method": "r²SCAN", "surface_cells_of_wire_and_partner": [4, 3], "angle_between_their_shortest_lattice_vectors_deg": 30.0, "wire_strain_percent": 0, "partner_principal_strains_percent": [-2.4, -2.4], "wire_thickness_A": 14.0, "partner_thickness_A": 8.9, "wire_atoms_in_a_full_layer": 12, "wire_atoms_added_at_the_interface": 0, "wires_outer_layers": [{"atoms": 12, "spacing_from_the_partners_first_layer_A": 1.69}], "pairs_across_the_interface": {"Cu-N": {"shortest_A": 1.9, "within_2.44_A": {"pairs_per_nm2": 31.6, "mean_A": 2.13}}, "Cu-Ti": {"shortest_A": 2.81, "within_3.5_A": {"pairs_per_nm2": 27.1, "mean_A": 3.06}}}, "work_of_separation_J_m2": 2.07, "work_of_parting_one_layer_within_the_wire_J_m2": 3.47, "found_by": "learned potentials' searches over translations and the number of the wire's atoms, with the lowest forms relaxed in r²SCAN. The orientation and termination were chosen, and the interface was kept sharp."}, "doubts": ["Some of these results are doubtful; see the notes after them."], "in_the_perfect_crystal": [{"defect": "S on a site", "searched": {"PET-MAD": {"starts": 5, "forms": 1}, "r²SCAN": {"forms": 1}}, "forms": [{"form": "A", "S": {"neighbours_A": {"Cu": [2.55, 2.55, 2.55, 2.56, 2.56, 2.56, 2.56, 2.56, 2.57, 2.57, 2.57, 2.57]}, "next_atom_beyond_those_A": 3.59, "Voronoi_volume_A3": 11.9, "from_the_nearest_Cu_site_A": 0.01, "Bader_charge_e": -0.75}, "over_the_lowest_form_eV": {"r²SCAN": 0.0}}], "lowest_form_over_the_lowest_state_of_S_here_eV": {"r²SCAN": 0.0, "PBEsol": 0.0, "RPBE": 0.0}}, {"defect": "S in place of Cu, with one Cu vacancy", "searched": {"PET-MAD": {"starts": 20, "forms": 5, "paths": 9}, "r²SCAN": {"forms": 1, "paths": 2}}, "forms": [{"form": "A", "S": {"neighbours_A": {"Cu": [2.4, 2.4, 2.41, 2.41, 2.55, 2.58, 2.7, 2.71, 2.72, 2.72, 2.81]}, "next_atom_beyond_those_A": 3.39, "Voronoi_volume_A3": 13.1, "from_the_nearest_Cu_site_A": 0.29, "Bader_charge_e": -0.74}, "emptiest_Cu_site_before_it_was_emptied": {"neighbours_A": {"Cu": [2.53, 2.53, 2.53, 2.53, 2.53, 2.53, 2.53, 2.53, 2.53, 2.53, 2.53, 2.53]}, "next_atom_beyond_those_A": 3.58, "Voronoi_volume_A3": 11.4}, "nearest_atom_to_that_site_now_A": 2.24, "S_to_that_A": 2.24, "over_the_lowest_form_eV": {"r²SCAN": 0.0}}], "lowest_form_over_the_lowest_state_of_S_here_eV": {"r²SCAN": 0.73, "PBEsol": 0.87, "RPBE": 0.64}, "main_hops": [{"hop": 1, "between_forms": ["A", "A"], "atoms_that_move_A": [["S", 1.96]], "S_at_the_top": {"neighbours_A": {"Cu": [2.25, 2.26, 2.29, 2.29]}, "next_atom_beyond_those_A": 2.73, "Voronoi_volume_A3": 14.4, "Bader_charge_e": -0.71}, "top_over_its_two_ends_eV": {"r²SCAN": [0.2, 0.2]}, "top_over_the_lowest_form_eV": {"r²SCAN": 0.2}}, {"hop": 2, "between_forms": ["A", "A"], "atoms_that_move_A": [["Cu", 2.5]], "Cu_at_the_top": {"neighbours_A": {"S": [2.25], "Cu": [2.34, 2.36, 2.36, 2.74, 2.75, 2.75, 2.76]}, "next_atom_beyond_those_A": 3.29, "Voronoi_volume_A3": 14.5, "Bader_charge_e": 0.2}, "top_over_its_two_ends_eV": {"r²SCAN": [0.74, 0.74]}, "top_over_the_lowest_form_eV": {"r²SCAN": 0.74}}], "lowest_route_in_any_direction": {"hops_in_a_repeat": 4, "repeat_A": 2.53, "highest_hop": 2, "migration_barrier_eV": {"r²SCAN": 0.74, "PBEsol": 0.74, "RPBE": 0.64}}}, {"defect": "S as an interstitial, or on a site beside an interstitial Cu atom", "not_calculated": "The learned potential put this defect's forms, and any routes that it found, over 1 eV above another's."}], "at_the_interface": [{"defect": "S on a site", "searched": {"PET-MAD": {"starts": 20, "forms": 4}, "r²SCAN": {"forms": 3}}, "forms": [{"form": "A", "S": {"height_A": -1.33, "neighbours_A": {"Cu": [2.26, 2.26, 2.26, 2.56, 2.56, 2.56, 2.62, 2.62, 2.62], "N": [2.4]}, "next_atom_beyond_those_A": 3.34, "Voronoi_volume_A3": 11.2, "from_the_nearest_Cu_site_A": 0.37, "Bader_charge_e": -0.68}, "over_the_lowest_form_eV": {"r²SCAN": 0.0}}], "lowest_form_over_the_lowest_state_of_S_here_eV": {"r²SCAN": 0.05, "PBEsol": 0.0, "RPBE": 0.04}}, {"defect": "S in place of Cu, with one Cu vacancy", "searched": {"PET-MAD": {"starts": 96, "forms": 62, "paths": 119}, "r²SCAN": {"forms": 9, "paths": 6, "further_tops_looked_at": 8}}, "forms": [{"form": "A", "S": {"height_A": -2.71, "neighbours_A": {"Cu": [2.3, 2.38, 2.39, 2.48, 2.55, 2.6, 2.63, 2.68, 2.71, 2.75, 2.76]}, "next_atom_beyond_those_A": 3.43, "Voronoi_volume_A3": 12.8, "from_the_nearest_Cu_site_A": 0.25, "Bader_charge_e": -0.74}, "emptiest_Cu_site_before_it_was_emptied": {"height_A": -0.81, "neighbours_A": {"N": [2.17, 2.18]}, "next_atom_beyond_those_A": 2.51, "Voronoi_volume_A3": 10.9}, "nearest_atom_to_that_site_now_A": 2.19, "S_to_that_A": 2.31, "over_the_lowest_form_eV": {"r²SCAN": 0.0}}, {"form": "B", "S": {"height_A": -2.71, "neighbours_A": {"Cu": [2.3, 2.41, 2.45, 2.46, 2.48, 2.6, 2.67, 2.67, 2.71, 2.72, 2.73]}, "next_atom_beyond_those_A": 3.41, "Voronoi_volume_A3": 12.7, "from_the_nearest_Cu_site_A": 0.23, "Bader_charge_e": -0.75}, "emptiest_Cu_site_before_it_was_emptied": {"height_A": -0.81, "neighbours_A": {"N": [2.17, 2.18]}, "next_atom_beyond_those_A": 2.51, "Voronoi_volume_A3": 10.9}, "nearest_atom_to_that_site_now_A": 2.19, "S_to_that_A": 2.33, "over_the_lowest_form_eV": {"r²SCAN": 0.04}}, {"form": "C", "S": {"height_A": -1.35, "neighbours_A": {"Cu": [2.22, 2.25, 2.26, 2.42, 2.46, 2.66, 2.66, 2.71], "N": [2.42]}, "next_atom_beyond_those_A": 3.28, "Voronoi_volume_A3": 11.9, "from_the_nearest_Cu_site_A": 0.4, "Bader_charge_e": -0.66}, "emptiest_Cu_site_before_it_was_emptied": {"height_A": -0.81, "neighbours_A": {"N": [2.17, 2.18]}, "next_atom_beyond_those_A": 2.51, "Voronoi_volume_A3": 10.9}, "nearest_atom_to_that_site_now_A": 2.19, "S_to_that_A": 2.54, "over_the_lowest_form_eV": {"r²SCAN": 0.07}}, {"form": "D", "S": {"height_A": -1.43, "neighbours_A": {"Cu": [2.2, 2.24, 2.27, 2.37, 2.38, 2.58, 2.7, 2.77], "N": [2.77, 2.83]}, "next_atom_beyond_those_A": 3.22, "Voronoi_volume_A3": 12.1, "from_the_nearest_Cu_site_A": 0.68, "Bader_charge_e": -0.66}, "emptiest_Cu_site_before_it_was_emptied": {"height_A": -0.81, "neighbours_A": {"N": [2.17, 2.18]}, "next_atom_beyond_those_A": 2.51, "Voronoi_volume_A3": 10.9}, "nearest_atom_to_that_site_now_A": 2.12, "S_to_that_A": 2.53, "over_the_lowest_form_eV": {"r²SCAN": 0.08}}, {"form": "E", "S": {"height_A": -1.35, "neighbours_A": {"Cu": [2.21, 2.26, 2.27, 2.44, 2.5, 2.62, 2.67, 2.77], "N": [2.41]}, "next_atom_beyond_those_A": 3.25, "Voronoi_volume_A3": 12.1, "from_the_nearest_Cu_site_A": 0.41, "Bader_charge_e": -0.66}, "emptiest_Cu_site_before_it_was_emptied": {"height_A": -0.81, "neighbours_A": {"N": [2.17, 2.18]}, "next_atom_beyond_those_A": 2.51, "Voronoi_volume_A3": 10.9}, "nearest_atom_to_that_site_now_A": 2.19, "S_to_that_A": 2.42, "over_the_lowest_form_eV": {"r²SCAN": 0.09}}, {"form": "F", "S": {"height_A": -1.39, "neighbours_A": {"Cu": [2.15, 2.24, 2.38, 2.44, 2.45, 2.63]}, "next_atom_beyond_those_A": 2.78, "Voronoi_volume_A3": 12.7, "from_the_nearest_Cu_site_A": 0.96, "Bader_charge_e": -0.65}, "emptiest_Cu_site_before_it_was_emptied": {"height_A": -0.96, "neighbours_A": {"N": [1.9], "Cu": [2.44, 2.44, 2.44, 2.51, 2.51, 2.51, 2.56, 2.56, 2.56]}, "next_atom_beyond_those_A": 3.3, "Voronoi_volume_A3": 10.6}, "nearest_atom_to_that_site_now_A": 1.81, "S_to_that_A": 1.81, "over_the_lowest_form_eV": {"r²SCAN": 0.52}}], "lowest_form_over_the_lowest_state_of_S_here_eV": {"r²SCAN": 0.0, "PBEsol": 0.07, "RPBE": 0.0}, "main_hops": [{"hop": 1, "between_forms": ["E", "F"], "atoms_that_move_A": [["S", 1.61]], "S_at_the_top": {"height_A": -1.39, "neighbours_A": {"Cu": [2.15, 2.24, 2.38, 2.44, 2.45, 2.63]}, "next_atom_beyond_those_A": 2.78, "Voronoi_volume_A3": 12.7, "Bader_charge_e": -0.65}, "top": "Its higher end, as no barrier was found between the two.", "top_over_its_two_ends_eV": {"r²SCAN": [0.43, 0.0]}, "top_over_the_lowest_form_eV": {"r²SCAN": 0.52}}, {"hop": 2, "between_forms": ["D", "F"], "atoms_that_move_A": [["Cu", 2.35]], "Cu_at_the_top": {"height_A": -0.71, "neighbours_A": {"N": [2.1, 2.25], "S": [2.35], "Cu": [2.42, 2.55, 2.67, 2.68]}, "next_atom_beyond_those_A": 2.75, "Voronoi_volume_A3": 12.8, "Bader_charge_e": 0.52}, "top_over_its_two_ends_eV": {"r²SCAN": [0.53, 0.08]}, "top_over_the_lowest_form_eV": {"r²SCAN": 0.61}}], "lowest_route_along_[-101]": {"hops_in_a_repeat": 8, "repeat_A": {"[-101]": 2.53, "[1-21]": 4.38}, "highest_hop": 2, "migration_barrier_eV": {"r²SCAN": 0.61, "PBEsol": 0.88, "RPBE": 0.13}}, "lowest_route_along_[1-21]": {"hops_in_a_repeat": 8, "repeat_A": {"[-101]": 2.53, "[1-21]": 4.38}, "highest_hop": 2, "migration_barrier_eV": {"r²SCAN": 0.61, "PBEsol": 0.88, "RPBE": 0.13}}}, {"defect": "S as an interstitial, or on a site beside an interstitial Cu atom", "not_calculated": "The learned potential put this defect's forms, and any routes that it found, over 1 eV above another's."}], "result": {"in the perfect crystal": {"carried_in_r²SCAN_by": "S in place of Cu, with one Cu vacancy", "activation_energy_eV": {"r²SCAN": 1.47, "PBEsol": 1.61, "RPBE": 1.28}}, "along [-101]": {"carried_in_r²SCAN_by": "S in place of Cu, with one Cu vacancy", "activation_energy_eV": {"r²SCAN": 0.61, "PBEsol": 0.95, "RPBE": 0.13}}, "along [1-21]": {"carried_in_r²SCAN_by": "S in place of Cu, with one Cu vacancy", "activation_energy_eV": {"r²SCAN": 0.61, "PBEsol": 0.95, "RPBE": 0.13}}, "segregation_energy_eV_negative_if_bound": {"r²SCAN": -0.12, "PBEsol": -0.02, "RPBE": -0.18}, "easiest_top_over_the_lowest_state_in_the_perfect_crystal_eV": {"r²SCAN": 0.48, "PBEsol": 0.93, "RPBE": -0.04}, "easiest_direction_less_the_perfect_crystal_eV": {"r²SCAN": -0.87, "PBEsol": -0.66, "RPBE": -1.15}, "agreement": "The methods agree on the sign. In r²SCAN, PBEsol and RPBE the activation energy is lower along the interface. They span 0.49 eV, or 43% of the largest.", "with_the_segregation_energy_counted": {"about": "That difference plus the segregation energy is the change in the activation energy of the flux of S, while it's dilute and in equilibrium with the perfect crystal. A strongly bound one soon fills its sites, and then gains less.", "easiest_direction_less_the_perfect_crystal_eV": {"r²SCAN": -0.99, "PBEsol": -0.68, "RPBE": -1.33}, "agreement": "The methods agree on the sign. In r²SCAN, PBEsol and RPBE that flux has a lower activation energy along the interface. They span 0.65 eV, or 49% of the largest."}, "log10_rates": {"about": "The common logarithm of (kT/h) exp(−E/kT), per second, with that activation energy as E. The prefactor is assumed, and entropies and correlation are left out, so it may be off by a few powers of ten.", "at_100_C": {"easiest direction": {"r²SCAN": 4.7, "PBEsol": 0.1, "RPBE": 11.1, "spread": 11.0}, "perfect crystal": {"r²SCAN": -7.0, "PBEsol": -8.9, "RPBE": -4.4, "spread": 4.5}}, "at_400_C": {"easiest direction": {"r²SCAN": 8.6, "PBEsol": 6.0, "RPBE": 12.2, "spread": 6.2}, "perfect crystal": {"r²SCAN": 2.1, "PBEsol": 1.1, "RPBE": 3.6, "spread": 2.5}}}}, "structures": {"of": "S in place of Cu, with one Cu vacancy, at the interface, relaxed in r²SCAN", "cell_A": [[7.5849, 4.3791, 0.0], [-7.5849, 4.3791, 0.0], [0.0, 0.0, 22.9093]], "interface_at_z_A": 11.45, "symbols": "Ti Ti Ti N N N Ti Ti Ti N N N Ti Ti Ti N N N Cu Cu Cu Cu Cu Cu Cu Cu Cu Cu Cu Cu N N N Ti Ti Ti N N N Ti Ti Ti N N N N N N Ti Ti Ti N N N Ti Ti Ti N N N N N N Ti Ti Ti N N N Ti Ti Ti N N N Cu Cu Cu Cu Cu Cu Cu Cu Cu Cu Cu Cu Cu Cu Cu Cu Cu Cu Cu Cu Cu Cu Cu Cu Cu Cu Cu Cu Cu Cu Cu Cu Cu Cu Cu Cu Cu Cu Cu Cu Cu Cu Cu Cu Cu Cu Cu Cu Cu Cu Cu Cu Cu Cu Cu Cu Cu Cu Cu Cu Cu Cu Cu Cu Cu Cu Cu Cu Cu Cu S", "lowest_form_A": [[1.69, 2.92, 18.44], [1.68, 0.01, 18.44], [4.21, 1.46, 18.44], [-0.0, 2.92, 19.38], [5.05, 0.01, 19.52], [2.52, 1.47, 19.52], [-0.84, 7.3, 18.44], [-0.85, 4.39, 18.44], [1.68, 5.84, 18.44], [-2.53, 7.3, 19.38], [2.52, 4.38, 19.52], [-0.0, 5.84, 19.52], [4.22, 7.3, 18.44], [4.21, 4.39, 18.44], [6.73, 5.84, 18.44], [2.52, 7.3, 19.38], [7.58, 4.38, 19.52], [5.05, 5.84, 19.52], [-0.0, 2.92, 21.28], [1.27, 0.71, 21.13], [3.8, 0.76, 21.13], [2.5, 2.93, 21.13], [-2.53, 7.3, 21.28], [-1.26, 5.09, 21.13], [1.27, 5.14, 21.13], [-0.03, 7.31, 21.13], [2.52, 7.3, 21.28], [3.8, 5.09, 21.13], [6.33, 5.14, 21.13], [5.03, 7.31, 21.13], [0.0, 2.92, 12.38], [5.06, 0.0, 12.26], [2.52, 1.43, 12.26], [3.38, 0.0, 13.36], [0.86, 1.46, 13.32], [3.34, 2.93, 13.22], [1.68, 0.01, 14.66], [4.21, 1.47, 14.65], [1.69, 2.92, 14.64], [2.53, 1.47, 15.88], [-0.01, 2.93, 15.88], [5.06, 0.0, 15.89], [0.84, 1.46, 17.11], [3.36, 2.92, 17.11], [3.37, 0.01, 17.12], [-2.52, 7.3, 12.38], [2.52, 4.42, 12.25], [-0.0, 5.85, 12.26], [0.86, 4.39, 13.32], [-1.68, 5.84, 13.35], [0.84, 7.31, 13.34], [-0.84, 4.39, 14.66], [1.68, 5.84, 14.66], [-0.84, 7.3, 14.66], [-0.01, 5.84, 15.89], [-2.54, 7.3, 15.88], [2.53, 4.38, 15.88], [-1.69, 5.84, 17.12], [0.84, 7.3, 17.12], [0.84, 4.38, 17.11], [2.52, 7.31, 12.41], [7.57, 4.38, 12.25], [5.06, 5.85, 12.28], [5.9, 4.4, 13.35], [3.38, 5.85, 13.36], [5.9, 7.31, 13.35], [4.2, 4.38, 14.65], [6.74, 5.84, 14.66], [4.22, 7.3, 14.67], [5.05, 5.85, 15.89], [2.53, 7.3, 15.9], [7.58, 4.38, 15.89], [3.37, 5.84, 17.12], [5.9, 7.3, 17.12], [5.9, 4.39, 17.12], [1.26, 2.18, 0.32], [2.53, 0.02, 0.32], [5.05, 0.0, 0.27], [3.77, 2.19, 0.32], [2.52, 1.46, 2.39], [1.26, 3.65, 2.38], [-1.27, 3.66, 2.37], [-0.01, 1.46, 2.37], [1.26, 0.73, 4.44], [-0.01, 2.92, 4.45], [2.52, 2.92, 4.44], [3.79, 0.73, 4.43], [2.52, 0.01, 6.5], [1.25, 2.18, 6.5], [3.79, 2.18, 6.49], [5.05, -0.0, 6.49], [2.52, 1.45, 8.63], [-0.05, 1.4, 8.56], [-1.34, 3.65, 8.56], [3.72, 0.78, 10.7], [1.26, 0.74, 10.69], [0.04, 2.93, 10.49], [-1.27, 6.56, 0.32], [-0.0, 4.39, 0.32], [2.52, 4.38, 0.27], [1.24, 6.57, 0.32], [-0.01, 5.84, 2.39], [-1.27, 8.03, 2.36], [-3.8, 8.03, 2.37], [-2.54, 5.84, 2.38], [-1.27, 5.11, 4.44], [-2.53, 7.3, 4.44], [-0.01, 7.31, 4.43], [1.25, 5.12, 4.45], [-0.01, 4.38, 6.52], [-1.26, 6.56, 6.51], [1.25, 6.58, 6.5], [2.53, 4.4, 6.46], [-1.29, 8.02, 8.57], [-0.03, 5.86, 8.61], [-2.56, 5.83, 8.57], [-3.8, 8.04, 8.56], [0.01, 7.28, 10.66], [1.26, 5.08, 10.69], [-1.32, 5.14, 10.67], [-2.58, 7.31, 10.5], [3.79, 6.56, 0.32], [5.05, 4.39, 0.32], [7.58, 4.38, 0.27], [6.3, 6.57, 0.32], [5.05, 5.84, 2.38], [3.79, 8.03, 2.36], [1.25, 8.04, 2.37], [2.52, 5.84, 2.37], [3.79, 5.12, 4.44], [2.52, 7.31, 4.43], [5.05, 7.3, 4.44], [6.31, 5.11, 4.43], [5.05, 4.38, 6.5], [3.78, 6.58, 6.52], [6.29, 6.56, 6.5], [7.57, 4.38, 6.49], [3.77, 8.05, 8.58], [5.02, 5.84, 8.64], [2.52, 5.84, 8.57], [1.24, 8.04, 8.57], [5.08, 7.31, 10.68], [6.3, 5.1, 10.67], [3.76, 5.1, 10.71], [2.52, 7.29, 10.52], [1.4, 3.55, 8.74]], "top_of_the_easiest_route_A": [[1.69, 2.92, 18.44], [1.68, 0.01, 18.44], [4.21, 1.46, 18.44], [-0.0, 2.92, 19.38], [5.05, 0.01, 19.52], [2.52, 1.47, 19.52], [-0.84, 7.3, 18.44], [-0.85, 4.39, 18.44], [1.68, 5.84, 18.44], [-2.53, 7.3, 19.38], [2.52, 4.38, 19.52], [-0.0, 5.84, 19.52], [4.22, 7.3, 18.44], [4.21, 4.39, 18.44], [6.73, 5.84, 18.44], [2.52, 7.3, 19.38], [7.58, 4.38, 19.52], [5.05, 5.84, 19.52], [-0.0, 2.92, 21.28], [1.27, 0.71, 21.13], [3.8, 0.76, 21.13], [2.5, 2.93, 21.13], [-2.53, 7.3, 21.28], [-1.26, 5.09, 21.13], [1.27, 5.14, 21.13], [-0.03, 7.31, 21.13], [2.52, 7.3, 21.28], [3.8, 5.09, 21.13], [6.33, 5.14, 21.13], [5.03, 7.31, 21.13], [-0.05, 2.94, 12.36], [5.02, 0.02, 12.32], [2.47, 1.46, 12.4], [3.33, 0.02, 13.33], [0.8, 1.47, 13.32], [3.31, 2.94, 13.34], [1.65, 0.02, 14.69], [4.18, 1.48, 14.67], [1.65, 2.94, 14.68], [2.5, 1.47, 15.9], [-0.03, 2.94, 15.9], [5.03, 0.02, 15.9], [0.82, 1.47, 17.12], [3.35, 2.93, 17.12], [3.35, 0.02, 17.12], [-2.59, 7.36, 12.36], [2.47, 4.42, 12.39], [-0.05, 5.89, 12.29], [0.79, 4.41, 13.32], [-1.75, 5.9, 13.28], [0.8, 7.32, 13.39], [-0.88, 4.41, 14.66], [1.65, 5.85, 14.68], [-0.88, 7.32, 14.68], [-0.04, 5.85, 15.9], [-2.55, 7.32, 15.9], [2.5, 4.4, 15.9], [-1.7, 5.85, 17.12], [0.82, 7.31, 17.12], [0.82, 4.39, 17.12], [2.47, 7.31, 12.38], [7.54, 4.37, 12.34], [5.01, 5.88, 12.3], [5.85, 4.41, 13.31], [3.33, 5.87, 13.33], [5.86, 7.33, 13.36], [4.18, 4.4, 14.68], [6.71, 5.85, 14.68], [4.18, 7.32, 14.68], [5.03, 5.86, 15.9], [2.51, 7.31, 15.91], [7.55, 4.4, 15.9], [3.35, 5.85, 17.12], [5.88, 7.31, 17.12], [5.88, 4.39, 17.12], [1.34, 2.15, 0.29], [2.6, -0.02, 0.31], [5.12, -0.03, 0.26], [3.85, 2.15, 0.31], [2.67, 1.39, 2.35], [1.41, 3.58, 2.34], [-1.13, 3.59, 2.36], [0.15, 1.39, 2.34], [1.48, 0.62, 4.39], [0.22, 2.82, 4.39], [2.75, 2.82, 4.37], [4.01, 0.61, 4.38], [2.81, -0.17, 6.44], [1.56, 2.04, 6.41], [4.1, 2.04, 6.39], [5.32, -0.14, 6.46], [1.56, 3.5, 8.41], [2.95, 1.2, 8.42], [0.37, 1.29, 8.48], [-0.96, 3.49, 8.58], [4.36, 0.39, 10.53], [1.89, 0.68, 10.63], [0.36, 2.77, 10.51], [-1.19, 6.53, 0.3], [0.08, 4.36, 0.31], [2.6, 4.35, 0.26], [1.32, 6.53, 0.31], [0.14, 5.77, 2.37], [-1.11, 7.96, 2.34], [-3.64, 7.96, 2.34], [-2.38, 5.76, 2.34], [-1.05, 5.01, 4.42], [-2.3, 7.2, 4.38], [0.22, 7.19, 4.42], [1.48, 5.0, 4.4], [0.27, 4.25, 6.47], [-0.97, 6.44, 6.48], [1.55, 6.42, 6.48], [2.82, 4.25, 6.4], [-0.89, 7.82, 8.57], [0.38, 5.67, 8.59], [-2.11, 5.65, 8.52], [-3.34, 7.88, 8.36], [0.46, 7.04, 10.65], [1.85, 4.82, 10.56], [-0.81, 4.96, 10.66], [-2.91, 8.67, 10.75], [3.87, 6.52, 0.3], [5.14, 4.36, 0.31], [7.66, 4.35, 0.26], [6.38, 6.54, 0.31], [5.21, 5.77, 2.36], [3.94, 7.95, 2.34], [1.41, 7.95, 2.36], [2.67, 5.76, 2.34], [4.02, 5.0, 4.38], [2.75, 7.18, 4.4], [5.28, 7.2, 4.41], [6.56, 5.02, 4.4], [5.39, 4.26, 6.42], [4.1, 6.41, 6.46], [6.62, 6.45, 6.47], [7.89, 4.24, 6.47], [4.16, 7.8, 8.51], [5.45, 5.61, 8.56], [2.91, 5.68, 8.5], [1.6, 7.88, 8.59], [5.42, 6.86, 10.61], [7.02, 4.85, 10.54], [2.92, 7.09, 10.53], [3.01, 2.79, 10.02]]}, "notes_on_the_results": {"doubts": ["For S in place of Cu, with one Cu vacancy, at the interface: at its highest point in either direction the two sides have sheared by 0.5 Å, which one defect couldn't do to a wide interface, so that barrier may depend on the cell's width."]}, "run_times": ["search for forms and paths on the learned potential PET-MAD, 13 runs (107 to 147 atoms): 2 to 5,277 s each on 8 vCPUs (AMD EPYC, Intel Xeon).", "search for forms and paths on the learned potential PET-MAD, 2 runs (146 to 148 atoms): 914 to 3,102 s each on 16 vCPUs (AMD EPYC, Intel Xeon).", "r²SCAN relaxations of forms, paths and saddles in the DFT code, 25 runs (107 to 147 atoms): 167 to 5,284 s each on 8 vCPUs (AMD EPYC, Intel Xeon).", "r²SCAN single point, with a search for lower electronic states, in the DFT code, 8 runs (107 to 147 atoms): 39 to 48 s each on one H100.", "PBEsol stresses of the perfect crystal, for its lattice, in the DFT code (1 atoms): 4 s on 16 vCPUs (AMD EPYC).", "PBEsol single point, with a search for lower electronic states, in the DFT code, 9 runs (107 to 147 atoms): 26 to 34 s each on one H100.", "RPBE stresses of the perfect crystal, for its lattice, in the DFT code (1 atoms): 5 s on 16 vCPUs (AMD EPYC).", "RPBE single point, with a search for lower electronic states, in the DFT code, 9 runs (107 to 147 atoms): 26 to 43 s each on one H100.", "r²SCAN single point, with a search for lower electronic states, in the DFT code, 7 runs (146 atoms): 723 to 2,034 s each on 16 vCPUs (AMD EPYC, Intel Xeon)."]}